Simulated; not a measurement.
{"formula": "Cr2ZrO8", "space_group": "P-3m1", "property": "infrared spectrum", "method": {"name": "r²SCAN+rVV10, from the harmonic vibrations at Γ and the Born charges, with the response to a field in r²SCAN", "program": "dft", "known_error": "In our tests of r²SCAN on 200 measured infrared and Raman lines of 41 crystals, half of the frequencies were within 1.6% and nine in ten within 7%, soft ones worst, but no intensity was compared with a measurement."}, "notes": ["By symmetry, the optical modes are 4A1g + 5Eg, seen in Raman spectra alone; 4A2u + 5Eu, seen in infrared spectra alone; and A1u + A2g, seen in neither.", "Only a few kinds of bond are examined in naming a mode's motion, so it may also stretch others.", "The lines are at their harmonic, transverse frequencies, and a negative one is imaginary. Stability away from Γ wasn't calculated. Intensities are areas, averaged over directions and for a mole of the formula as it's written. A relative one has the largest as 100, and is null where symmetry forbids the line. Brackets give the direction of the field that is absorbed. Only the main shares of the kinetic energy are given.", "The remaining notes are on the crystal's structure and ground state.", "The gap in r²SCAN+rVV10 is typically 20 to 30% too narrow, by our tests."], "caution": "Some of these results are doubtful; see the notes after them.", "structure": {"cell": {"a": 5.708, "c": 5.334}, "sites": [["Cr", "2d", "1/3", "2/3", 0.3172], ["Zr", "1a", 0, 0, 0], ["O", "2d", "1/3", "2/3", 0.6112], ["O", "6i", 0.1739, 0.8261, 0.2183]], "relaxed_in": "r²SCAN+rVV10", "starting_structure": "a guess, made by putting other elements into another crystal's structure, and relaxing or resizing it with learned potentials"}, "values": {"infrared_active_lines": 9, "strongest_line_cm-1": 809, "its_intensity_km_per_mol": 10193, "total_intensity_km_per_mol": 16548, "highest_polar_longitudinal_frequency_cm-1": 1096, "lines": [{"frequency_cm-1": -3, "symmetry": "Eg", "relative_intensity": null, "raman_active": true, "kinetic_energy": "O 92%", "motion": "turns CrO₄ groups"}, {"frequency_cm-1": 107, "symmetry": "A2g", "relative_intensity": null, "raman_active": false, "kinetic_energy": "O 100%", "motion": "turns CrO₄ groups"}, {"frequency_cm-1": 145, "symmetry": "Eu (⊥ c)", "relative_intensity": 6, "raman_active": false, "kinetic_energy": "O 85%", "motion": "turns CrO₄ groups"}, {"frequency_cm-1": 161, "symmetry": "A1u", "relative_intensity": null, "raman_active": false, "kinetic_energy": "O 100%", "motion": "turns CrO₄ groups"}, {"frequency_cm-1": 202, "symmetry": "Eg", "relative_intensity": null, "raman_active": true, "kinetic_energy": "O 69%, Cr 31%", "motion": "shifts CrO₄ groups"}, {"frequency_cm-1": 208, "symmetry": "A1g", "relative_intensity": null, "raman_active": true, "kinetic_energy": "Cr 56%, O 44%", "motion": "shifts CrO₄ groups"}, {"frequency_cm-1": 209, "symmetry": "Eu (⊥ c)", "relative_intensity": 24, "raman_active": false, "kinetic_energy": "Zr 54%, O 45%"}, {"frequency_cm-1": 264, "symmetry": "A2u (∥ c)", "relative_intensity": 4, "raman_active": false, "kinetic_energy": "Zr 69%, Cr 18%"}, {"frequency_cm-1": 325, "symmetry": "Eu (⊥ c)", "relative_intensity": 0, "raman_active": false, "kinetic_energy": "O 94%", "motion": "bends CrO₄ groups"}, {"frequency_cm-1": 348, "symmetry": "Eg", "relative_intensity": null, "raman_active": true, "kinetic_energy": "O 99%", "motion": "bends CrO₄ groups"}, {"frequency_cm-1": 355, "symmetry": "A2u (∥ c)", "relative_intensity": 1, "raman_active": false, "kinetic_energy": "O 79%, Cr 19%", "motion": "bends CrO₄ groups"}, {"frequency_cm-1": 381, "symmetry": "A1g", "relative_intensity": null, "raman_active": true, "kinetic_energy": "O 86%", "motion": "bends CrO₄ groups"}, {"frequency_cm-1": 409, "symmetry": "Eu (⊥ c)", "relative_intensity": 8, "raman_active": false, "kinetic_energy": "O 74%, Cr 22%", "motion": "bends CrO₄ groups"}, {"frequency_cm-1": 426, "symmetry": "Eg", "relative_intensity": null, "raman_active": true, "kinetic_energy": "O 73%, Cr 27%", "motion": "bends CrO₄ groups"}, {"frequency_cm-1": 809, "symmetry": "Eg", "relative_intensity": null, "raman_active": true, "kinetic_energy": "O 67%, Cr 33%", "motion": "stretches Cr–O antisymmetrically"}, {"frequency_cm-1": 809, "symmetry": "Eu (⊥ c)", "relative_intensity": 100, "raman_active": false, "kinetic_energy": "O 62%, Cr 37%", "motion": "stretches Cr–O antisymmetrically"}, {"frequency_cm-1": 921, "symmetry": "A2u (∥ c)", "relative_intensity": 14, "raman_active": false, "kinetic_energy": "O 93%", "motion": "stretches Cr–O"}, {"frequency_cm-1": 1006, "symmetry": "A1g", "relative_intensity": null, "raman_active": true, "kinetic_energy": "O 99%", "motion": "stretches Cr–O symmetrically"}, {"frequency_cm-1": 1053, "symmetry": "A1g", "relative_intensity": null, "raman_active": true, "kinetic_energy": "O 71%, Cr 29%", "motion": "stretches Cr–O antisymmetrically"}, {"frequency_cm-1": 1057, "symmetry": "A2u (∥ c)", "relative_intensity": 6, "raman_active": false, "kinetic_energy": "O 76%, Cr 24%", "motion": "stretches Cr–O"}]}, "ground_state": {"method": "r²SCAN+rVV10", "program": "dft", "energy_above_hull_meV_per_atom": 0, "magnetic_order": "none"}, "notes_on_the_results": {"notes": ["The Born charges, as means over directions and each element's atoms, are 4.11 for Cr, 7.85 for Zr and −2.01 for O. A line's dipole needn't follow from the mean Born charges, since their principal values run from 3.06 to 4.64 for Cr, from 5.86 to 8.85 for Zr and from −5.61 to −0.37 for O.", "The lowest vibration at Γ, at 3i cm⁻¹, is too near zero to tell whether the crystal would distort."]}, "run_times": {"this_property": ["r²SCAN+rVV10 finite-difference Γ-point phonons with their ground state (11 atoms, 5×5×5 k-mesh): 33 s on 16 vCPUs (AMD EPYC).", "r²SCAN DFPT permittivity and Born charges with their ground state (11 atoms, 5×5×5 k-mesh, further k-points of its own for the field's response): 10 s on 16 vCPUs (AMD EPYC).", "Together these used 11 vCPU-minutes."]}}